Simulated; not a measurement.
{"property": "segregation of a dopant, solute or vacancy to a planar fault", "host": "Ta", "host_structure": "bcc", "fault": "top of the slip by 1/2[1 -1 1] on (1 1 0)", "guest": "Ga on a site of Ta", "series": ["Guests on sites of Ta at the top of the slip by 1/2[1 -1 1] on (1 1 0) in bcc Ta"], "definition": "A segregation energy is that of the cell with the guest at a site, less that with it at the reference, 10.6 Å from the fault's middle. A negative one means that the fault binds the guest. The crystal has slipped by 0.50 of the vector, where its energy is highest, so a negative one lowers the barrier to slip.", "method": "r²SCAN, with plane waves and PAW, in a fixed periodic cell of 108 sites, in which the faults lie 21 Å apart and the guest 9.3 Å from its images. The learned potential PET-MAD, which knows no charge, relaxed 15 starts, with the guest or its neighbours pushed off each site. r²SCAN relaxed every atom, from each ideal site, keeping each start's symmetry, with each atomic plane's centre held sideways. The plane waves faded out smoothly about a cutoff of 360 eV, with Gaussian smearing of 0.2 eV, and energies are taken to zero width. It was relaxed on 4×3×1 k-points, and its energy is on 7×6×2 (generalised). The DFT code's search for lower electronic states ran on each final structure, on the coarser mesh, and included magnetic ones. PBEsol and RPBE repeated the main sites as single points on r²SCAN's structures, at 300 and 300 eV. The structures were scaled by 0.993 for PBEsol and 1.010 for RPBE, which brings the pure host to that functional's own volume. There is no spin–orbit coupling, and no vibration or temperature. Neighbours are listed out to 3.49 Å, or to 1.22 times the nearest one's distance if that is more.", "known_errors": "These segregation energies haven't been checked against measurements. Wider or longer cells, or denser k-meshes, moved the energies of ten substitutional solutes in nonmagnetic elemental metals by 0.005 eV (5%) on average, and at most by 0.02. Larger cells weren't tried in compounds. A search with three times the starts and no symmetry changed one of 13 cases drawn at random, none of them an interstitial, by over 0.01 eV. That was Ni in TiN, by 0.06, which can leave its site in several directions. A metal's expansion is an estimate, corrected by the finer mesh's stress and a guessed stiffness, and can differ by 0.05 Å from its relaxed structure's.", "segregation_energy_on_the_site_nearest_the_fault's_middle_eV": {"r2SCAN": -0.174, "PBEsol": -0.155, "RPBE": -0.162}, "agreement": "The methods agree on the sign. They span 0.019, or 12% of their mean size.", "sites": [{"height_ang": -1.24, "segregation_energy_eV": {"r2SCAN": -0.174, "PBEsol": -0.155, "RPBE": -0.162}, "r2SCAN": {"without_the_guest": {"neighbours_ang": "6 Ta at 2.863, 2 Ta at 2.870, 2 Ta at 3.305, 2 Ta at 3.312", "bader_charge_e": -0.02}, "neighbours_ang": "1 Ta at 2.794, 2 Ta at 2.808, 1 Ta at 2.815, 1 Ta at 2.869, 1 Ta at 2.876, 1 Ta at 2.902, 1 Ta at 2.911, 1 Ta at 3.191, 1 Ta at 3.204, 1 Ta at 3.297, 1 Ta at 3.312", "move_off_the_site_ang": 0.16, "bader_charge_e": -0.8, "segregation_on_the_coarser_mesh_eV": -0.164}}, {"height_ang": -3.59, "segregation_energy_eV": {"r2SCAN": 0.061, "PBEsol": 0.071, "RPBE": 0.057}, "r2SCAN": {"without_the_guest": {"neighbours_ang": "2 Ta at 2.848, 4 Ta at 2.862, 2 Ta at 2.870, 2 Ta at 3.292, 2 Ta at 3.305, 2 Ta at 3.312", "bader_charge_e": 0.02}, "neighbours_ang": "3 Ta at 2.864, 3 Ta at 2.871, 2 Ta at 2.897, 1 Ta at 3.283, 2 Ta at 3.292, 1 Ta at 3.303, 2 Ta at 3.327", "move_off_the_site_ang": 0.02, "bader_charge_e": -0.74, "segregation_on_the_coarser_mesh_eV": 0.058}}, {"height_ang": -5.91, "segregation_energy_eV": {"r2SCAN": 0.056}, "r2SCAN": {"without_the_guest": {"neighbours_ang": "2 Ta at 2.848, 4 Ta at 2.862, 2 Ta at 2.867, 2 Ta at 3.292, 4 Ta at 3.307", "bader_charge_e": 0.01}, "neighbours_ang": "5 Ta at 2.867, 2 Ta at 2.871, 1 Ta at 2.879, 2 Ta at 3.298, 2 Ta at 3.308, 1 Ta at 3.311, 1 Ta at 3.319", "move_off_the_site_ang": 0.02, "bader_charge_e": -0.76, "segregation_on_the_coarser_mesh_eV": 0.076}}, {"height_ang": -8.25, "segregation_energy_eV": {"r2SCAN": -0.001}, "r2SCAN": {"without_the_guest": {"neighbours_ang": "6 Ta at 2.862, 2 Ta at 2.867, 6 Ta at 3.306", "bader_charge_e": 0.0}, "neighbours_ang": "2 Ta at 2.870, 3 Ta at 2.877, 3 Ta at 2.880, 4 Ta at 3.309, 1 Ta at 3.313, 1 Ta at 3.319", "move_off_the_site_ang": 0.01, "bader_charge_e": -0.77, "segregation_on_the_coarser_mesh_eV": 0.013}}, {"height_ang": -10.59, "role": "the reference", "stands_at_eV": 0.0, "r2SCAN": {"without_the_guest": {"neighbours_ang": "8 Ta at 2.862, 6 Ta at 3.305", "bader_charge_e": 0.0}, "neighbours_ang": "4 Ta at 2.874, 4 Ta at 2.877, 2 Ta at 3.305, 4 Ta at 3.311", "move_off_the_site_ang": 0.0, "bader_charge_e": -0.77}}], "change_in_the_fault's_energy_for_each_percent_of_those_sites_mJ_per_m2": {"about": "It's an estimate for dilute guests spread at random, with no segregation. One part sums the energies on the 6 atomic planes of Ta nearest the fault, and is uncertain by about 0.6, from the reference alone. The other is from the fault's own stress, as each per cent changes the lattice by −0.048%, taken as alike along all axes.", "r2SCAN": -2.9, "its_parts": {"from_the_sites": -2.3, "from_the_lattice": -0.6}}, "relaxation_volume_at_the_reference_from_the_cell's_pressure_r2SCAN_ang3": -2.6, "clean_fault_r2SCAN": {"energy_mJ_per_m2": 765, "expansion_along_the_normal_ang": 0.14, "volume_for_each_site_ang3": 18.17}, "perfect_crystal_r2SCAN": {"space_group": "Im-3m (229)", "unstrained_cell_to_which_the_indices_refer": {"a_ang": 3.305, "b_ang": 3.305, "c_ang": 3.305, "alpha": 90.0, "beta": 90.0, "gamma": 90.0}, "bulk_modulus_at_fixed_shape_and_sites_GPa": 200}, "structures_r2SCAN": {"about": "The atoms are those nearest the guest, in Å from it, with z along the fault's normal.", "cell_ang": [[7.633, -5.397, 0.0], [1.908, 10.794, 0.0], [-1.431, 0.0, 21.175]], "at_a_height_of_-1.24_ang": ["Ga 0.000 0.000 0.000", "Ta 0.921 -2.632 0.185", "Ta -0.929 2.643 0.188", "Ta -0.990 -1.361 -2.250", "Ta 0.982 1.381 -2.248", "Ta 2.866 -0.002 0.130", "Ta -2.873 0.018 0.125", "Ta 1.387 0.051 2.548", "Ta -1.406 -0.024 2.549", "Ta 1.893 -1.340 -2.192", "Ta -1.902 1.359 -2.191", "Ta -1.922 -2.674 0.164", "Ta 1.913 2.699 0.167", "Ta -0.494 -2.769 2.665", "Ta 0.487 2.782 2.671", "Ta 2.364 -2.666 2.637", "Ta -2.373 2.694 2.639", "Ta -0.004 0.009 -4.531", "Ta -0.007 -4.033 -2.161", "Ta -0.003 4.050 -2.159", "Ta 3.821 1.358 -2.182", "Ta -3.830 -1.341 -2.185", "Ta -3.821 2.705 0.182", "Ta -4.255 0.015 2.636", "Ta -3.345 -2.703 2.648", "Ta 3.339 2.714 2.651", "Ta 0.485 -1.333 4.955", "Ta -0.493 1.346 4.954"], "at_the_reference": ["Ga 0.000 0.000 0.000", "Ta 2.872 -0.006 -0.002", "Ta -2.872 0.006 0.002", "Ta 0.961 1.355 -2.347", "Ta -0.961 -1.355 2.347", "Ta 0.959 1.355 2.349", "Ta -0.959 -1.355 -2.349", "Ta -0.964 2.712 0.000", "Ta 0.964 -2.712 0.000", "Ta 1.908 2.699 0.000", "Ta -1.908 -2.699 0.000", "Ta -1.911 1.354 -2.340", "Ta 1.911 -1.354 2.340", "Ta -1.912 1.356 2.340", "Ta 1.912 -1.356 -2.340", "Ta 3.814 1.341 2.330", "Ta -3.814 -1.341 -2.330", "Ta 0.000 0.001 -4.669", "Ta 0.000 -0.001 4.669", "Ta -0.007 4.046 -2.330", "Ta 3.816 1.343 -2.331", "Ta -3.816 -1.343 2.331", "Ta 0.007 -4.046 2.330", "Ta -0.006 4.047 2.330", "Ta 0.006 -4.047 -2.330", "Ta 3.816 -2.699 0.000"]}, "run_times": ["r²SCAN relaxation of the perfect crystal, in the DFT code (1 atoms): 18 s on 8 vCPUs (AMD EPYC).", "r²SCAN single points of the perfect crystal, in the DFT code (9 atoms): 131 s on 8 vCPUs (AMD EPYC).", "r²SCAN relaxations and single points along a slip, in the DFT code (9 atoms): 742 s on 16 vCPUs (AMD EPYC).", "a search of a guest's sites and forms on the learned potential PET-MAD (108 atoms): 42 s on 16 vCPUs (AMD EPYC).", "r²SCAN runs of the wide cell without a guest, in the DFT code, 2 runs (108 atoms): 335 to 974 s each on 16 vCPUs (AMD EPYC, Intel Xeon).", "r²SCAN relaxation and single point of a guest at one site, in the DFT code, 4 runs (108 atoms): 79 to 91 s each on one H100.", "r²SCAN relaxation and single point of a guest at one site, in the DFT code (108 atoms): 2,933 s on 16 vCPUs (Intel Xeon 6975P-C).", "PBEsol search for the perfect crystal's volume, in the DFT code (1 atoms): 7 s on 8 vCPUs (AMD EPYC).", "PBEsol single points on r²SCAN's structures, in the DFT code, 3 runs (108 atoms): 1,632 to 2,937 s each on 16 vCPUs (AMD EPYC 9755, Intel Xeon).", "RPBE search for the perfect crystal's volume, in the DFT code (1 atoms): 6 s on 8 vCPUs (AMD EPYC).", "RPBE single points on r²SCAN's structures, in the DFT code (108 atoms): 2,971 s on 16 vCPUs (Intel Xeon).", "RPBE single points on r²SCAN's structures, in the DFT code, 2 runs (108 atoms): 34 s each on one H100."]}